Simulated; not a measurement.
{"series": "Ordered monolayers: R = 11-hydroxyundecyl; bare W(110); 3.54 molecules per nm²", "what_changes": "the head", "about": "These values are gathered from the members' own records, and the series may have further members that aren't given here. A pair of members is compared in the methods that have both. The methods disagree on it if two put it in opposite orders, each by more than any stated margin, and it's otherwise too close to tell if one is within that margin. Signs are counted likewise. A percentage is null where the mean size is within the margin. Agreement between methods doesn't show that they're right.", "quantities": [{"quantity": "the energy of the equation, per molecule, in eV", "methods_and_checks": ["Plane-wave PAW DFT in VASP 6.6.1, at 0 K with no vibrations. rev-vdW-DF2 relaxed the structures, and r²SCAN+rVV10, optB88-vdW and BEEF-vdW are single points on those. These calculations missed our marks against measured monolayers, as their changes of work function are off by 69 to 87%, mostly too negative, and their energies are unchecked. A second, harder search of 55 random layers found a packing over 0.1 eV lower for 3 of them, by up to 0.3 eV (16%). It moved their changes of work function, which depend strongly on the packing, by about 0.14 eV (12%) on average, and by up to 1.6 eV."], "members": [{"member": "R–COOH → RCOO* + ½ H₂", "note": "A carboxylate has bent over, and binds through its carbon too, with two single C–O bonds. Its dipole is unlike the upright form's.", "rev-vdW-DF2": -3.2, "r²SCAN+rVV10": -3.36, "optB88-vdW": -3.58, "BEEF-vdW": -2.38}, {"member": "R–PO(OH)₂ → RPO₃H* + ½ H₂", "rev-vdW-DF2": -3.62, "r²SCAN+rVV10": -3.83, "optB88-vdW": -4.1, "BEEF-vdW": -3.06}, {"member": "R–SH → RS* + ½ H₂", "rev-vdW-DF2": -3.4, "r²SCAN+rVV10": -3.56, "optB88-vdW": -3.69, "BEEF-vdW": -2.94}], "agreement": {"margin": 0.1, "all methods": {"on_each_member's_sign": {"agree": 3, "disagree": 0}, "on_each_pair's_order": {"agree": 3, "disagree": 0}}, "r²SCAN+rVV10 against rev-vdW-DF2": {"on_each_member's_sign": {"agree": 3, "disagree": 0}, "on_each_pair's_order": {"agree": 3, "disagree": 0}, "mean_difference": -0.177, "mean_absolute_difference_as_percent_of_the_mean_size": 5.2, "mean_absolute_difference_in_changes_between_members_as_percent_of_their_mean_size": 11.9}, "optB88-vdW against rev-vdW-DF2": {"on_each_member's_sign": {"agree": 3, "disagree": 0}, "on_each_pair's_order": {"agree": 3, "disagree": 0}, "mean_difference": -0.383, "mean_absolute_difference_as_percent_of_the_mean_size": 11.3, "mean_absolute_difference_in_changes_between_members_as_percent_of_their_mean_size": 45.2}, "BEEF-vdW against rev-vdW-DF2": {"on_each_member's_sign": {"agree": 3, "disagree": 0}, "on_each_pair's_order": {"agree": 3, "disagree": 0}, "mean_difference": 0.613, "mean_absolute_difference_as_percent_of_the_mean_size": 18.0, "mean_absolute_difference_in_changes_between_members_as_percent_of_their_mean_size": 85.7}}}, {"quantity": "the change of work function, in eV", "methods_and_checks": ["Plane-wave PAW DFT in VASP 6.6.1, at 0 K with no vibrations. rev-vdW-DF2 relaxed the structures, and r²SCAN+rVV10, optB88-vdW and BEEF-vdW are single points on those. These calculations missed our marks against measured monolayers, as their changes of work function are off by 69 to 87%, mostly too negative, and their energies are unchecked. A second, harder search of 55 random layers found a packing over 0.1 eV lower for 3 of them, by up to 0.3 eV (16%). It moved their changes of work function, which depend strongly on the packing, by about 0.14 eV (12%) on average, and by up to 1.6 eV."], "members": [{"member": "R–COOH → RCOO* + ½ H₂", "note": "A carboxylate has bent over, and binds through its carbon too, with two single C–O bonds. Its dipole is unlike the upright form's.", "rev-vdW-DF2": -1.73, "r²SCAN+rVV10": -1.85, "optB88-vdW": -1.66, "BEEF-vdW": -1.6}, {"member": "R–PO(OH)₂ → RPO₃H* + ½ H₂", "rev-vdW-DF2": -1.93, "r²SCAN+rVV10": -2.08, "optB88-vdW": -1.9, "BEEF-vdW": -1.85}, {"member": "R–SH → RS* + ½ H₂", "rev-vdW-DF2": -2.62, "r²SCAN+rVV10": -2.72, "optB88-vdW": -2.58, "BEEF-vdW": -2.5}], "agreement": {"margin": 0.3, "all methods": {"on_each_member's_sign": {"agree": 3, "disagree": 0}, "on_each_pair's_order": {"agree": 2, "disagree": 0, "too_close_to_tell": 1}}, "r²SCAN+rVV10 against rev-vdW-DF2": {"on_each_member's_sign": {"agree": 3, "disagree": 0}, "on_each_pair's_order": {"agree": 2, "disagree": 0, "too_close_to_tell": 1}, "mean_difference": -0.123, "mean_absolute_difference_as_percent_of_the_mean_size": 5.9, "mean_absolute_difference_in_changes_between_members_as_percent_of_their_mean_size": 5.6}, "optB88-vdW against rev-vdW-DF2": {"on_each_member's_sign": {"agree": 3, "disagree": 0}, "on_each_pair's_order": {"agree": 2, "disagree": 0, "too_close_to_tell": 1}, "mean_difference": 0.0467, "mean_absolute_difference_as_percent_of_the_mean_size": 2.2, "mean_absolute_difference_in_changes_between_members_as_percent_of_their_mean_size": 4.5}, "BEEF-vdW against rev-vdW-DF2": {"on_each_member's_sign": {"agree": 3, "disagree": 0}, "on_each_pair's_order": {"agree": 2, "disagree": 0, "too_close_to_tell": 1}, "mean_difference": 0.11, "mean_absolute_difference_as_percent_of_the_mean_size": 5.3, "mean_absolute_difference_in_changes_between_members_as_percent_of_their_mean_size": 5.6}}}]}